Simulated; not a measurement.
{"formula": "MgAu2F12", "space_group": "C2/c", "property": "elastic stiffness", "method": {"name": "r²SCAN, from the stresses under strains of about 1% with the atoms relaxed, at 0 K", "program": "dft", "known_error": "In our tests of r²SCAN on semiconductors and insulators without moments, the bulk modulus was typically 6% from the measured one (167 crystals), and the shear modulus 4%, mostly too high (57)."}, "notes": ["The constants are the independent ones, in Voigt's notation, with x along a and y in the plane of a and b.", "The first three moduli are a polycrystal's, as Hill's means of Reuss's and Voigt's bounds, and they give the sound speeds and the Debye temperature. The hydrostatic bulk modulus is a single crystal's, in the limit of zero pressure. The minimum conductivity is Cahill's estimate of what vibrations alone would carry in the same solid fully disordered, at high temperature, and isn't the crystal's.", "An elastically stable crystal can still have unstable vibrations.", "The values leave out spin–orbit coupling.", "The remaining notes are on the crystal's structure and ground state.", "In our tests on compounds of Rh, Ir, Pd, Pt or Au with oxygen or a halogen, the gap in r²SCAN was typically 30 to 50% narrower than HSE06's, which may itself be too wide."], "structure": {"cell": {"a": 10.528, "b": 8.468, "c": 9.823, "beta": 117.09}, "sites": [["Mg", "4e", 0, 0.1655, 0.25], ["Au", "8f", 0.2486, 0.0011, 0.6231], ["F", "8f", 0.1252, 0.1582, 0.4771], ["F", "8f", 0.1258, -0.0019, 0.7238], ["F", "8f", 0.1327, 0.3501, 0.7369], ["F", "8f", 0.1314, 0.333, 0.2414], ["F", "8f", 0.1326, 0.158, 0.9922], ["F", "8f", 0.1339, 0.4956, 0.4745]], "relaxed_in": "r²SCAN", "starting_structure": "a guess, made by putting other elements into another crystal's structure, and relaxing or resizing it with learned potentials"}, "values": {"bulk_modulus_GPa": 28.8, "shear_modulus_GPa": 16.9, "young_modulus_GPa": 42.5, "poisson_ratio": 0.25, "elastically_stable": true, "elastic_constants_GPa": {"C11": 65.2, "C12": 25.4, "C13": 18.4, "C22": 46.9, "C23": 12.6, "C33": 43.6, "C44": 13.1, "C55": 16.8, "C66": 24.8, "C15": 3.3, "C25": -1.8, "C35": 2.0, "C46": 1.1}, "density_g_per_cm3": 5.51, "hydrostatic_bulk_modulus_GPa": 27.8, "bulk_modulus_bounds_GPa": [27.8, 29.8], "shear_modulus_bounds_GPa": [16.3, 17.6], "universal_anisotropy_index": 0.45, "bulk_over_shear_modulus": 1.7, "young_moduli_along_x_y_z_GPa": [47.3, 35.6, 37.5], "linear_compressibilities_along_x_y_z_per_TPa": [5.27, 13.9, 16.8], "longitudinal_sound_speed_km_per_s": 3.06, "transverse_sound_speed_km_per_s": 1.75, "mean_sound_speed_km_per_s": 1.95, "debye_temperature_K": 247, "minimum_lattice_thermal_conductivity_W_per_m_K": 0.66}, "ground_state": {"method": "r²SCAN", "program": "dft", "energy_above_hull_meV_per_atom": 0, "magnetic_order": "none"}, "run_times": {"this_property": ["r²SCAN relaxation in a fixed cell for the elastic constants, 9 runs (30 atoms, 63 k-points): from 14 s to 34 s (both of those: 5 steps) on 16 vCPUs (AMD EPYC), summing to 3.8 min."]}}